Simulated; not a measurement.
{"formula": "V15Pt", "space_group": "Pm-3m", "property": "Bader charges", "method": {"name": "r²SCAN, with Bader's analysis of the density", "program": "our DFT code", "known_error": "In our tests on over 100 crystals, our DFT code's and VASP's mean charges of an element differed by 0.01 e in the median, and by about 0.3 e at most, in perchlorates, where our DFT code's match a calculation with all the electrons."}, "notes": ["Sites are numbered by element in the order of the structure's list, and are given only where an element's atoms differ by 0.05 e or more.", "A Bader charge is not an oxidation state: in a salt it's usually smaller, and in an alloy it also counts how the atoms share the space.", "Our own script averages the atoms' charges, and gives any maximum of the density on a bond between two like atoms of a non-metal or metalloid to those atoms.", "Electrons between the atoms, as in an electride, count as an atom's unless the density has a maximum there.", "The values leave out spin–orbit coupling."], "caution": "The crystal's structure or ground state is in some doubt; see the notes after the results.", "structure": {"cell": {"a": 5.979}, "sites": [["V", "1a", 0, 0, 0], ["V", "3c", 0, 0.5, 0.5], ["V", "3d", 0.5, 0, 0], ["V", "8g", 0.2455, 0.2455, 0.2455], ["Pt", "1b", 0.5, 0.5, 0.5]], "relaxed_in": "r²SCAN", "starting_structure": "a guess, made by putting other elements into another crystal's structure, and relaxing or resizing it with learned potentials"}, "values": {"mean_charges_e": {"V": 0.15, "Pt": -2.19}, "charges_of_unlike_sites_e": {"V1": -0.05, "V2": 0.22, "V3": 0.03, "V4": 0.19}, "mean_basin_volumes_Å3": {"V": 12.7, "Pt": 22.5}}, "ground_state": {"method": "r²SCAN", "program": "our DFT code", "energy_above_hull_meV_per_atom": 0, "magnetic_order": "antiferromagnetic", "kind_of_order_is_decided_in_this_method": false}, "notes_on_the_results": {"notes": ["The remaining notes are on the crystal's structure and ground state.", "The magnetic order is undecided, since the lowest states are too close to rank with confidence. DFT often gives a metal weak moments that the real one lacks, so this one's may not be real.", "In its magnetic order, a distortion strains the crystal by up to 0.9%, which is averaged out in the structure that is given."]}, "run_times": {"this_property": ["Our DFT code, r²SCAN single point with Bader charges (32 atoms, 8×8×8 k-mesh, spin-polarised): 3.7 min on 16 vCPUs (AMD EPYC)."]}}